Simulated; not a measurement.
{"subject": "a clean grain boundary", "material": "WSi2 (C11b)", "boundary": "(104)[010] symmetric tilt boundary", "method": "Plane-wave PAW DFT in our DFT code, at 0 K, without vibrations or spin–orbit coupling. The cell is a periodic bicrystal of 84 atoms, with two equivalent boundaries about 12 Å apart. r²SCAN relaxed its atoms (to 0.01 eV/Å, from a shaken start in place of the program's test for saddles) and its third vector, with the other two held at r²SCAN's bulk lattice. The boundary's energy is the bicrystal's excess over the perfect crystal, on the same k-points in the plane. The work of separation is the energy to part one boundary into two faces in 2 times its repeat, so it has no plastic work and no larger reconstruction. The faces are as the cut leaves them, and may keep part of the boundary. They may also be rough, or rebuild within that repeat as they relax. r²SCAN relaxed the faces on a coarser mesh, and their energy is on one as fine as the bicrystal's. The values in PBEsol and RPBE are single points on r²SCAN's structures, scaled evenly to each method's own bulk volume. The bicrystal's mesh has 80 k-points, a Gaussian smearing of 0.15 eV is extrapolated to none, and the smooth cutoff's middle is 450 eV in r²SCAN, 450 eV in PBEsol and 450 eV in RPBE. The search for lower electronic states was on for these energies.", "search": "Potentials only proposed the structures. 3,558 trials, many with annealing, varied the grains' slide and the boundary's number of atoms, in repeats of up to 2 coincidence cells, at the crystal's own composition. Most ran on the learned potential NEP89, and the learned potential PET-MAD ranked the best. The first two searches, which were independent, did not end on the same energy. r²SCAN relaxed 6 candidates, and this is the lowest that ended soundly, or the simplest within 0.003 J/m² plus 0.7% of it. The cut is the weaker in r²SCAN of the two weakest that the potential found in 772 trials, in the boundary's own repeat and a larger one. It tried flat and wavy cuts, and others from annealing which side each atom goes to, on a fitted count of broken bonds.", "lab_check": "Our energies of conducting compounds' boundaries have no lab check, as we found no usable measurement.", "our_tests": "These are of samples from all our crystals. Of 62 boundaries searched again, about three times as long and from other seeds, 4 fell by 3 to 5% in energy and no other by over 1%. In 30, grains 1.7 times as thick changed the energy by 1.3% on average (at most 6.5%), and the excess volume by 0.03 Å (10% of its mean). Relaxing 13 again, with no symmetry and the program's own tolerances and test for saddles, left 12 within 0.5%, while one grain of the other transformed. On six, VASP's r²SCAN was within 3% of our DFT code's in the work of separation, and in the energy within 4%, or 0.003 J/m² for a twin of 0.02.", "doubts": ["Its work of separation is an upper bound, as a larger repeat or a further search may find a weaker cut."], "geometry": {"relation": "The upper grain is the lower one turned by 180° about the boundary's normal.", "disorientation_deg": 63, "lower_grain's_directions": {"x": "[010]", "y": "[-401]"}, "r²SCAN_lattice_constants_A": [3.212, 3.212, 7.804], "in_series": ["symmetric tilt about [010], at 63° (the tilt angle, which is 0° on (001))", "twins by 180° about the boundary's normal"]}, "boundary_energy_J_m2": {"r²SCAN": 1.87, "PBEsol": 1.838, "RPBE": 1.649}, "work_of_separation_J_m2": {"r²SCAN": 3.72, "PBEsol": 4.03, "RPBE": 3.18}, "agreement": "The methods agree on the sign of the boundary's energy, and span 12% of r²SCAN's value. The methods agree on the sign of the work of separation, and span 23% of r²SCAN's value.", "r²SCAN_plain_faces": {"about": "r²SCAN relaxed the perfect crystal's slab, 14 Å thick or more and in its smallest repeat, at the flat cut on this plane that the potential found weakest. Where the grains' planes differ, it's the mean of their two slabs. The work to those faces is the work of that cleaving less the boundary's energy.", "work_of_cleaving_the_perfect_crystal_J_m2": 5.29, "work_of_separation_to_those_faces_J_m2": 3.42}, "r²SCAN_form": {"about": "A bond joins unlike atoms within 3.27 Å, so any between like atoms go uncounted. An atom is disturbed if its nearest shells, of twelve or more atoms, lie, as a root mean square, over a tenth of the shortest bond from their places in either grain. A hole's radius is the distance from its middle to the nearest nucleus. Counts are for one boundary.", "excess_volume_A3_per_A2": 0.22, "repeat_in_coincidence_cells": 1, "repeat's_area_A2": 48.3, "the_boundary's_plane_is": "no mirror or glide plane", "disturbed_atoms_per_nm2": 31.1, "net_bonds_missing_per_nm2": 14.5, "bonds_cut_in_separation_per_nm2": 21.8, "shortest_distances_A": {"bicrystal": {"Si–Si": 2.35, "Si–W": 2.31, "W–W": 3.01}, "bulk": {"Si–Si": 2.58, "Si–W": 2.61, "W–W": 3.21}}, "roomiest_hole's_radius_A": {"bicrystal": 2.09, "bulk": 1.74}}, "r²SCAN_sites": {"about": "The 12 most disturbed of the boundary's unlike sites, and then the bulk's.", "columns": ["element", "height_over_the_boundary_A", "in_each_repeat", "bonds", "shortest_bond_A", "mean_bond_A", "voronoi_volume_A3", "bader_charge_e"], "rows": [["Si", 0.54, 1, 2, 2.31, 2.37, 13.7, 0.16], ["Si", 0.55, 1, 5, 2.39, 2.61, 15.7, -0.01], ["Si", 1.29, 1, 6, 2.44, 2.52, 13.2, -0.16], ["Si", -1.52, 1, 3, 2.52, 2.56, 13.9, 0.06], ["Si", -1.76, 1, 5, 2.5, 2.58, 14.6, -0.17], ["W", 1.37, 1, 10, 2.57, 2.64, 13.8, 0.2], ["W", -1.49, 1, 9, 2.31, 2.58, 13.1, -0.09], ["Si", 1.48, 1, 4, 2.57, 2.82, 15.4, 0.05], ["W", 0.56, 1, 8, 2.47, 2.55, 13.8, 0.04], ["W", -0.5, 1, 8, 2.39, 2.49, 13.0, -0.06], ["W", -1.99, 1, 8, 2.58, 2.61, 14.9, 0.28], ["Si", 0.43, 1, 4, 2.52, 2.56, 13.8, -0.1], ["W", "bulk", null, 10, 2.61, 2.61, 13.4, 0.1], ["Si", "bulk", null, 5, 2.61, 2.61, 13.4, -0.05]]}, "r²SCAN_other_forms": [{"repeat_in_coincidence_cells": 2, "boundary_energy_J_m2": 1.981, "excess_volume_A3_per_A2": 0.34}, {"repeat_in_coincidence_cells": 1, "boundary_energy_J_m2": 2.23, "excess_volume_A3_per_A2": 0.44}], "r²SCAN_structure": {"about": "The relaxed bicrystal, in Cartesian Å. One boundary lies at z = 11.89, and the other at about 0.", "cell": [[3.212, 0.0, 0.0], [0.0, 15.031, 0.0], [0.0, 0.0, 23.789]], "atoms": ["Si 1.61 8.70 0.43", "Si 0.00 6.51 0.54", "Si 1.61 12.51 0.55", "W 0.00 10.64 0.56", "Si 0.00 0.06 1.29", "W 1.61 2.11 1.37", "Si 0.00 4.11 1.48", "Si 1.61 6.01 2.27", "W 0.00 8.11 2.39", "Si 1.61 10.16 2.56", "Si 0.00 12.23 2.72", "W 1.61 14.31 3.04", "Si 0.00 1.38 3.36", "Si 1.61 3.40 3.68", "W 0.00 5.40 4.10", "Si 1.61 7.44 4.32", "Si 0.00 9.52 4.53", "W 1.61 11.57 4.72", "Si 0.00 13.60 5.01", "Si 1.61 0.63 5.33", "W 0.00 2.66 5.65", "Si 1.61 4.68 6.02", "Si 0.00 6.76 6.27", "W 1.61 8.82 6.44", "Si 0.00 10.88 6.67", "Si 1.61 12.92 6.98", "W 0.00 14.96 7.25", "Si 1.61 1.94 7.63", "Si 0.00 3.99 7.98", "W 1.61 6.08 8.25", "Si 0.00 8.14 8.39", "Si 1.61 10.22 8.58", "W 0.00 12.22 8.92", "Si 1.61 14.24 9.18", "Si 0.00 1.27 9.61", "W 1.61 3.27 9.91", "Si 0.00 5.32 10.13", "Si 1.61 7.66 10.38", "W 0.00 9.60 10.40", "Si 1.61 11.50 10.96", "Si 0.00 13.48 11.18", "W 1.61 0.37 11.39", "Si 1.61 6.34 12.32", "Si 0.00 8.52 12.44", "Si 1.61 2.52 12.44", "W 0.00 4.39 12.45", "Si 0.00 14.97 13.19", "W 1.61 12.92 13.26", "Si 0.00 10.92 13.38", "Si 1.61 9.02 14.16", "W 0.00 6.92 14.28", "Si 1.61 4.87 14.45", "Si 0.00 2.80 14.61", "W 1.61 0.72 14.94", "Si 0.00 13.65 15.25", "Si 1.61 11.63 15.57", "W 0.00 9.63 15.99", "Si 1.61 7.59 16.22", "Si 0.00 5.51 16.43", "W 1.61 3.46 16.62", "Si 0.00 1.43 16.90", "Si 1.61 14.40 17.23", "W 0.00 12.37 17.54", "Si 1.61 10.35 17.91", "Si 0.00 8.27 18.17", "W 1.61 6.21 18.33", "Si 0.00 4.15 18.56", "Si 1.61 2.11 18.88", "W 0.00 0.07 19.14", "Si 1.61 13.09 19.52", "Si 0.00 11.04 19.88", "W 1.61 8.95 20.15", "Si 0.00 6.89 20.28", "Si 1.61 4.81 20.48", "W 0.00 2.81 20.81", "Si 1.61 0.79 21.07", "Si 0.00 13.76 21.50", "W 1.61 11.76 21.80", "Si 0.00 9.72 22.03", "Si 1.61 7.37 22.27", "W 0.00 5.43 22.30", "Si 1.61 3.53 22.85", "Si 0.00 1.56 23.07", "W 1.61 14.66 23.29"]}, "run_times": ["search for the boundary's low forms, on the learned potential NEP89 (in LAMMPS) and the learned potential PET-MAD, 4 runs: 938 to 1,302 s each on 16 vCPUs (AMD EPYC, Intel Xeon).", "r²SCAN relaxation of the bulk, in our DFT code (3 atoms): 136 s on 16 vCPUs (AMD EPYC).", "r²SCAN relaxation of one form of the boundary, with single points of it and of the perfect crystal, in our DFT code (174 atoms): 335 s on 32 vCPUs (AMD EPYC).", "r²SCAN relaxation of one form of the boundary, with single points of it and of the perfect crystal, in our DFT code, 5 runs (84 to 90 atoms): 204 to 335 s each on 16 vCPUs (AMD EPYC, Intel Xeon).", "r²SCAN single points of the bicrystal and the perfect crystal, in our DFT code, 2 runs (84 to 90 atoms): 388 to 473 s each on 16 vCPUs (AMD EPYC, Intel Xeon).", "search for the weakest cut, on the learned potential PET-MAD, 2 runs (84 to 168 atoms): 92 to 299 s each on 16 vCPUs (AMD EPYC, Intel Xeon).", "r²SCAN relaxation and single point of the cleaved cell, in our DFT code, 2 runs (84 atoms): 582 to 854 s each on 16 vCPUs (AMD EPYC).", "search for the weakest cut, by annealing on broken bonds and then on the learned potential PET-MAD, 2 runs (84 to 168 atoms): 158 to 615 s each on 16 vCPUs (AMD EPYC, Intel Xeon).", "r²SCAN relaxation and single point of the cleaved cell, in our DFT code, 3 runs (51 to 168 atoms): 32 to 60 s each on one H100.", "PBEsol relaxation of the bulk, in our DFT code (3 atoms): 106 s on 16 vCPUs (AMD EPYC).", "PBEsol single points of the bicrystal and the perfect crystal, in our DFT code (84 atoms): 220 s on 16 vCPUs (AMD EPYC).", "PBEsol single point of the cleaved cell, in our DFT code (168 atoms): 29 s on one H100.", "RPBE relaxation of the bulk, in our DFT code (3 atoms): 105 s on 16 vCPUs (AMD EPYC).", "RPBE single points of the bicrystal and the perfect crystal, in our DFT code (84 atoms): 222 s on 16 vCPUs (AMD EPYC).", "RPBE single point of the cleaved cell, in our DFT code (168 atoms): 30 s on one H100.", "r²SCAN single points of the bicrystal and the perfect crystal, in our DFT code (174 atoms): 771 s on 32 vCPUs (AMD EPYC).", "search for the perfect crystal's weakest flat cut, on the learned potential PET-MAD (51 atoms): 36 s on 8 vCPUs (AMD EPYC)."]}